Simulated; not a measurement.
{"series": "On the (110) face of a copper(I) halide, a metal atom takes 2 CO", "what_changes": "the compound", "about": "These values are gathered from the members' own records, and the series may have further members that aren't given here. A pair of members is compared in the methods that have both. The methods disagree on it if two put it in opposite orders, each by more than any stated margin, and it's otherwise too close to tell if one is within that margin. Signs are counted likewise. A percentage is null where the mean size is within the margin. Agreement between methods doesn't show that they're right.", "quantities": [{"quantity": "the energy to take up the last ligand, in eV"}, {"quantity": "the energy for the atom to leave with its ligands, in eV"}, {"quantity": "the energy of the whole removal from this site, in eV"}, {"quantity": "the energy of the whole removal from the bulk crystal, in eV", "methods_and_checks": ["A model of a step in thermal atomic layer etching. Materials and reagents are varied systematically, so this pair needn't be a known or workable etch. Each value is the energy of its equation's right side less the left, so a large positive one is a very unfavourable step. What isn't in square brackets is a gas. Each gas is the one written molecule, though some would condense or form dimers, as those of Al and Ga do strongly. Plane-wave PAW DFT, with no zero-point terms. Learned potentials proposed the structures, r²SCAN+rVV10 converged them, and any other method is a single point on those. RPBE has no dispersion term, so can put a state that dispersion binds, as it does a large adsorbed molecule, far too high. This sort of step hasn't been checked against measurements on surfaces. With two or more ligands on the atom, one search alone can miss a far lower form. "], "members": [{"member": "CuBr", "note": "[Cu's share of the crystal] + 2 CO → CuBr(CO)₂. Its own record lists a doubt.", "r²SCAN+rVV10": -0.24, "HSE06-D3(BJ)": 0.47, "rev-vdW-DF2": -0.31, "RPBE": -0.79, "ωB97M-V": 0.57}, {"member": "CuCl", "note": "[Cu's share of the crystal] + 2 CO → CuCl(CO)₂. Its own record lists a doubt.", "r²SCAN+rVV10": -0.23, "HSE06-D3(BJ)": 0.4, "rev-vdW-DF2": -0.31, "RPBE": -0.82, "ωB97M-V": 0.53}, {"member": "CuI", "note": "[Cu's share of the crystal] + 2 CO → CuI(CO)₂. Its own record lists a doubt.", "r²SCAN+rVV10": -0.11, "HSE06-D3(BJ)": 0.7, "rev-vdW-DF2": -0.15, "RPBE": -0.65, "ωB97M-V": 0.73}], "agreement": {"margin": 0.03, "all methods but RPBE": {"on_each_member's_sign": {"agree": 0, "disagree": 3}, "on_each_pair's_order": {"agree": 2, "disagree": 0, "too_close_to_tell": 1}}, "all methods": {"on_each_member's_sign": {"agree": 0, "disagree": 3}, "on_each_pair's_order": {"agree": 2, "disagree": 0, "too_close_to_tell": 1}}, "HSE06-D3(BJ) against r²SCAN+rVV10": {"on_each_member's_sign": {"agree": 0, "disagree": 3}, "on_each_pair's_order": {"agree": 2, "disagree": 0, "too_close_to_tell": 1}, "mean_difference": 0.717, "mean_absolute_difference_as_percent_of_the_mean_size": 370.7, "mean_absolute_difference_in_changes_between_members_as_percent_of_their_mean_size": 138.5}, "rev-vdW-DF2 against r²SCAN+rVV10": {"on_each_member's_sign": {"agree": 3, "disagree": 0}, "on_each_pair's_order": {"agree": 2, "disagree": 0, "too_close_to_tell": 1}, "mean_difference": -0.0633, "mean_absolute_difference_as_percent_of_the_mean_size": 32.8, "mean_absolute_difference_in_changes_between_members_as_percent_of_their_mean_size": 30.8}, "ωB97M-V against r²SCAN+rVV10": {"on_each_member's_sign": {"agree": 0, "disagree": 3}, "on_each_pair's_order": {"agree": 2, "disagree": 0, "too_close_to_tell": 1}, "mean_difference": 0.803, "mean_absolute_difference_as_percent_of_the_mean_size": 415.5, "mean_absolute_difference_in_changes_between_members_as_percent_of_their_mean_size": 61.5}, "RPBE against r²SCAN+rVV10": {"on_each_member's_sign": {"agree": 3, "disagree": 0}, "on_each_pair's_order": {"agree": 2, "disagree": 0, "too_close_to_tell": 1}, "mean_difference": -0.56, "mean_absolute_difference_as_percent_of_the_mean_size": 289.7, "mean_absolute_difference_in_changes_between_members_as_percent_of_their_mean_size": 38.5}}}]}